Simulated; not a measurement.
{"formula": "Ba4Ru3TaO12", "space_group": "R-3m", "property": "orbital make-up of the electronic states", "method": {"name": "r²SCAN, with Löwdin's projections of the states", "program": "our DFT code", "known_error": "In our tests on 61 crystals, our DFT code and VASP agreed within 0.05 eV on a centre and 1 point on a share nine times in ten, but another choice of orbitals often changes a share by 10 to 60% of itself, and typically moves a centre by 0.1 eV, or by 0.3 for an early metal's d and 0.7 for a metal's p."}, "notes": ["Our DFT code projects the states on free atoms' orbitals, made orthogonal by Löwdin's method, and our own script averages over energy, so counts and shares are approximate.", "A shell's centre is the mean energy of the middle 80% of its filled states, over all its element's atoms, and its marks are the means around their 10% and 90% points. Its count includes its share of the bonds, so a formally empty shell has one too.", "What a shell has below the lowest energy that is counted, as in the 2s bands of N, O and F, is left out, so its count can be short.", "Energies are from the valence-band top, and states are counted down to −12 eV, or −17 for Ba 5p. A shell may have gaps between its marks, so its centre is a mean and needn't be a level. Weight in a distant band can pull a mark far out, and the centre too.", "The shares of the highest filled and the lowest empty state are means over any states that are degenerate with them. Those within 0.3 eV can differ, since a flatter band nearby can outweigh that state.", "The rest of the states lies in shells that aren't named, such as most elements' outer s, or in no orbital, as between the atoms. Most metals' empty p shells aren't projected on, so their neighbours' counts and shares take in part of that weight.", "The empty d shell of Ba is projected on for the shares, and not for the counts.", "The d shell of Ba is wide enough to take in part of the neighbours' states, so its weight in the filled states can be too high.", "These states are calculated without spin–orbit coupling, which would split Ba 5p and Ta 5d.", "The remaining notes are on the crystal's structure and ground state.", "The magnetic orders were compared without spin–orbit coupling, which is strong on Ru, and can change which is lowest.", "r²SCAN can choose the wrong magnetic order, or give one to a crystal that really has none."], "caution": "The crystal's structure or ground state is in some doubt; see the notes after the results.", "values": {"filled_shells": {"Ba 5p": {"electrons_per_atom": 5.9, "centre_eV": -12.47, "lower_mark_eV": -12.8, "upper_mark_eV": -11.2}, "Ru 4d": {"electrons_per_atom": 6.0, "centre_eV": -3.58, "lower_mark_eV": -6.7, "upper_mark_eV": -0.4}, "Ta 5d": {"electrons_per_atom": 2.4, "centre_eV": -5.41, "lower_mark_eV": -7.0, "upper_mark_eV": -2.7}, "O 2p": {"electrons_per_atom": 5.0, "centre_eV": -4.22, "lower_mark_eV": -6.5, "upper_mark_eV": -2.1}}, "shares_within_0.3_eV_of_the_valence_band_top_percent": {"Ru 4d": 64, "O 2p": 31, "Ba 5d": 2, "Ta 5d": 1, "the rest": 2}, "shares_within_0.3_eV_of_the_conduction_band_bottom_percent": {"Ru 4d": 63, "O 2p": 31, "Ba 5d": 3, "Ta 5d": 1, "the rest": 2}, "shares_of_the_highest_filled_state_percent": {"Ru 4d": 62, "O 2p": 34, "Ba 5d": 1, "the rest": 2}, "shares_of_the_lowest_empty_state_percent": {"Ru 4d": 59, "O 2p": 32, "Ba 5d": 5, "Ta 5d": 1, "the rest": 3}}, "structure": {"cell": {"a": 5.77, "c": 28.692}, "sites": [["Ba", "6c", 0, 0, 0.2138], ["Ba", "6c", 0, 0, 0.371], ["Ru", "3a", 0, 0, 0], ["Ru", "6c", 0, 0, 0.0878], ["Ta", "3b", 0, 0, 0.5], ["O", "18h", 0.1561, 0.8439, 0.9558], ["O", "18h", 0.1636, 0.8364, 0.5393]], "relaxed_in": "r²SCAN", "starting_structure": "a guess, made by putting other elements into another crystal's structure, and relaxing or resizing it with learned potentials"}, "ground_state": {"method": "r²SCAN", "program": "our DFT code", "energy_above_hull_meV_per_atom": 0, "magnetic_order": "antiferromagnetic"}, "notes_on_the_results": {"notes": ["The highest energy at which Ba 5p holds most of the states is −12.03 eV, and the next band begins 4.75 eV above that.", "The remaining notes are on the crystal's structure and ground state.", "In its magnetic order, a distortion strains the crystal by up to 0.6% and shifts atoms by up to 0.02 Å, which is averaged out in the structure that is given.", "The ground state's band edges weren't searched for again with spin–orbit coupling, so its gap with that may be too wide.", "Without a U, the gap in r²SCAN of a compound with moments on an open d shell can be several times too narrow."]}, "run_times": {"this_property": ["Our DFT code, r²SCAN single point with density of states, 2 runs (40 atoms, 108 k-points, 600-point k-mesh for the density of states, spin-polarised): 16 to 17 min each on 16 vCPUs (AMD EPYC).", "Of these, the runs added for the analysis of the shells (methods run: r²SCAN) used 4.2 vCPU-hours.", "Of these, the runs added for the analysis of the band edges (methods run: r²SCAN) used 4.5 vCPU-hours.", "A calculation may also rest on runs that weren't added for it."]}}